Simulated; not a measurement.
{"series": "Pairs of a vacancy of O with a defect on a site of O in rutile GeO2, at the charge 0", "what_changes": "the partner", "about": "These values are gathered from the members' own records, and the series may have further members that aren't given here. A pair of members is compared in the methods that have both. The methods disagree on it if two put it in opposite orders, each by more than any stated margin, and it's otherwise too close to tell if one is within that margin. Signs are counted likewise. A percentage is null where the mean size is within the margin. Agreement between methods doesn't show that they're right.", "quantities": [{"quantity": "the relaxation volume, in Å³", "methods_and_checks": ["Plane-wave PAW DFT, from supercells' stresses, with each method on its own lattice. Against measurements, and as a share of their mean size, HSE06 missed the volumes of 12 dopants in Si, Ge, GaAs and diamond by 20% on average, the pressure shifts of 16 levels in Si, Ge, GaAs and InP by 19%, and the traceless dipoles of 6 defects in Si and diamond by 26%, with every clear sign right. Most of those levels' shifts are largely the band's own. No other host was checked, and so no oxide or nitride."], "members": [{"member": "a vacancy of O", "HSE06": 2.6, "DD-r²SCAN": 1.5, "r²SCAN": 2.4}]}]}